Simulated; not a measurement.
{"material": "P4/nmm BiOF(001) on P4/mbm RbAlF₄(001)", "family": "junctions of semiconductors and insulators", "design": {"substrate": "RbAlF4", "film": "BiOF", "fit": 1}, "method": "One abrupt interface between two stoichiometric slabs in vacuum, at 0 K, with the film strained to the substrate. Indices are on the axes of each space group's standard setting. Each crystal was relaxed beforehand in r²SCAN+rVV10 in VASP. The learned potential PET-MAD ranked its faces and endings, and with D3 chose the arrangement, and but for magnetic metals and some other magnets set the film's thinning and inner displacements and each slab's far face, which DFT holds as they are. r²SCAN+rVV10 in our DFT code (PAW, 480 eV, dipole correction) relaxed up to 6 Å on each side of the interface, and the same atoms of each slab alone, for up to three pairs of endings. The values are those of the pair with the highest work of separation less the cost of its two cuts, which is the potential's less what the bare slabs gain in DFT. Band edges are those of the unstrained bulk crystals in HSE06, plus any spin–orbit shift, lined up by the atoms' potentials in each slab's middle, and followed to the interface along any field there. The spin–orbit shifts of BiOF are HSE06's own, on that build. They're how far the whole zone's edges move, against the mean potential, when the coupling is turned on. The spin–orbit shifts of RbAlF₄ are from r²SCAN in VASP.", "check_against_measurements": {"summary": "The valence offsets were compared with published measurements on 103 pairs, whatever face was measured, and the conduction offsets on 40, many of them derived from measured gaps. They were 0.91 and 0.93 eV off (root mean square). Half of the valence offsets were within 0.38 eV, but 19 missed by over 1 eV, and the worst by 3.9 eV. Sorted afterwards, those with a face that is said to be made neutral by a partly filled plane, or with a warning of a field, did no better than predicting no change, and those with a gap of over 6 eV were about 1.2 eV off. The work and the dipole are unchecked. About a fifth of the library was added after this comparison: most of its magnets, ordered alloys and semimetals, every crystal of over 24 atoms, and those with Pr, Nd or a noble gas.", "properties": {"valence offset": {"bar": "missed, with a mean error in a change of 0.92 eV, against a bar of 0.35 and 1.76 for predicting no change", "least_change_taken_as_resolved": "0.95 eV"}, "conduction offset": {"bar": "missed, with a mean error in a change of 0.70 eV, against a bar of 0.35 and 1.42 for predicting no change", "least_change_taken_as_resolved": "0.95 eV"}}}, "warnings": ["Nothing tests how far the two crystals would react in time, or whether this interface could be grown. Other faces, endings or oxygen contents can give very different values."], "caution": "Some of these results are doubtful; see the notes after them.", "substrate": {"formula": "RbAlF4", "space_group": "P4/mbm", "lattice_lengths_A": [5.074, 5.074, 6.233], "face": "(001)", "cells_in_the_ending": 1, "outer_planes_before_relaxing": "Rb, F₂ at 1.4 Å (the cut goes through a plane of Rb₂, and leaves it partly filled, with Rb)", "on_the_relaxed_bare_face": "each element's outermost atom lies at a depth of 0.0 Å for Rb, 0.8 Å for F and 2.6 Å for Al", "hse06_gap_eV": 9.66, "r2scan_rvv10_gap_without_spin_orbit_coupling_eV": 8.23, "spin_orbit_coupling_included": true, "bare_ionisation_energy_eV": 7.4, "bare_electron_affinity_eV": -2.26}, "film": {"formula": "BiOF", "space_group": "P4/nmm", "lattice_lengths_A": [3.729, 3.729, 6.179], "face": "(001)", "cells_in_the_ending": 1, "outer_planes_before_relaxing": "F, Bi at 0.8 Å, O₂ at 2.1 Å", "on_the_relaxed_bare_face": "each element's outermost atom lies at a depth of 0.0 Å for F, 0.8 Å for Bi and 2.1 Å for O", "note": "The lattice lengths are the unstrained crystal's, and the bare levels the strained film's.", "hse06_gap_eV": 4.09, "r2scan_rvv10_gap_without_spin_orbit_coupling_eV": 3.78, "spin_orbit_coupling_included": true, "bare_ionisation_energy_eV": 7.52, "bare_electron_affinity_eV": 3.44}, "fit": "2 cells of BiOF(001) on 1 of RbAlF₄(001), with [1-10] along [100], in 25.8 Å² and 72 atoms; the film is strained by −3.8% and −3.8% in the plane and +4.3% along its normal", "values": {"valence_offset_eV": 0.07, "conduction_offset_eV": -5.51, "work_of_separation_J_per_m2": 0.18, "shortest_distance_across_A": 2.82, "interface_dipole_eV": 0.19, "alignment": "between types I and II, as the two valence edges are nearly level"}, "standard_errors": {}, "definitions": {"valence_offset_eV": "The film's valence edge less the substrate's.", "conduction_offset_eV": "The film's conduction edge less the substrate's.", "work_of_separation_J_per_m2": "The energy to part the interface into two relaxed slabs, with the film still strained.", "shortest_distance_across_A": "The shortest distance between an atom of the substrate and one of the film.", "interface_dipole_eV": "How far joining raises the film's levels against the substrate's, from where a common vacuum level puts them."}, "search": ["the learned potential PET-MAD, with D3's dispersion, relaxed 32 placings, and has a work of separation of 0.23 J/m² for this one", "RbAlF₄ ends, before relaxing and in one cell of its face, in Rb, F₂ at 1.4 Å (the cut goes through a plane of Rb₂, and leaves it partly filled, with Rb)", "BiOF ends, before relaxing and in one cell of its face, in F, Bi at 0.8 Å, O₂ at 2.1 Å"], "other_endings": [], "bonding": "shortest distance across 2.82 Å (F–Rb, the film's atom first); contacts within 1.17 times their covalent radii and 0.7 Å of both atoms' shortest: F–Rb 3.9 per nm² at 2.82 Å", "structure": {"cell_A": [[5.074, 0.0, 0.0], [0.0, 5.074, 0.0], [0.0, 0.0, 51.2]], "symbols": "Rb F F Al Al F F F F F F Rb Rb F F Al Al F F F F F F Rb Rb F F Al Al F F F F F F Rb F Bi O O Bi F F Bi O O Bi F F Bi O O Bi F F Bi O O Bi F F Bi O O Bi F F Bi O O Bi F", "substrate_atoms": 36, "positions_from_the_learned_potential_A": [[5.07, 2.53, 6.84], [5.06, 5.07, 7.63], [2.53, 2.54, 7.63], [5.07, 5.07, 9.4], [2.53, 2.54, 9.4], [4.05, 1.52, 9.4], [1.01, 3.55, 9.4], [3.56, 4.04, 9.41], [1.5, 1.03, 9.4], [5.07, 0.0, 11.16], [2.53, 2.53, 11.17], [0.0, 2.54, 12.55], [2.54, 0.0, 12.55], [0.0, 0.0, 13.91], [2.54, 2.54, 13.91], [0.0, 0.0, 15.67], [2.54, 2.54, 15.67], [4.05, 1.52, 15.67], [1.02, 3.56, 15.67], [3.56, 4.05, 15.67], [1.52, 1.02, 15.67], [0.0, 0.0, 17.43], [2.54, 2.54, 17.43], [0.0, 2.54, 18.78], [2.54, 0.0, 18.78], [0.05, 5.02, 20.13], [2.48, 2.6, 20.13], [0.01, 0.02, 21.9], [2.55, 2.55, 21.9], [4.05, 1.52, 21.76], [1.06, 3.6, 21.99], [3.57, 4.07, 21.89], [1.52, 1.04, 21.88], [5.02, 0.11, 23.66], [2.63, 2.49, 23.66], [2.48, 5.03, 24.44], [0.27, 0.34, 44.36], [2.8, 0.34, 43.55], [1.53, 1.61, 42.2], [1.53, 4.14, 42.2], [0.26, 0.34, 40.86], [2.8, 0.33, 39.98], [0.27, 0.34, 37.98], [2.81, 0.34, 37.11], [1.54, 1.61, 35.76], [1.54, 4.15, 35.76], [0.27, 0.34, 34.41], [2.81, 0.34, 33.54], [0.27, 0.33, 31.52], [2.81, 0.34, 30.68], [1.53, 1.6, 29.32], [1.54, 4.14, 29.33], [0.27, 0.31, 27.98], [2.77, 0.3, 27.18], [2.8, 2.88, 44.36], [0.26, 2.88, 43.55], [4.07, 4.14, 42.2], [4.07, 1.61, 42.2], [2.8, 2.88, 40.86], [0.27, 2.87, 39.98], [2.81, 2.88, 37.98], [0.28, 2.88, 37.11], [4.08, 4.14, 35.76], [4.08, 1.61, 35.76], [2.81, 2.88, 34.41], [0.27, 2.88, 33.54], [2.82, 2.87, 31.52], [0.26, 2.87, 30.67], [4.07, 4.14, 29.32], [4.07, 1.6, 29.32], [2.78, 2.86, 27.98], [0.36, 2.96, 27.17]], "relaxed_positions_A": [[5.07, 2.53, 6.84], [5.06, 5.07, 7.63], [2.53, 2.54, 7.63], [5.07, 5.07, 9.4], [2.53, 2.54, 9.4], [4.05, 1.52, 9.4], [1.01, 3.55, 9.4], [3.56, 4.04, 9.41], [1.5, 1.03, 9.4], [5.07, 0.0, 11.16], [2.53, 2.53, 11.17], [0.0, 2.54, 12.55], [2.54, 0.0, 12.55], [0.0, 0.0, 13.91], [2.54, 2.54, 13.91], [0.0, 0.0, 15.67], [2.54, 2.54, 15.67], [4.05, 1.52, 15.67], [1.02, 3.56, 15.67], [3.56, 4.05, 15.67], [1.52, 1.02, 15.67], [0.0, 0.0, 17.43], [2.54, 2.54, 17.43], [0.0, 2.54, 18.78], [2.54, 0.0, 18.78], [0.05, 5.03, 20.15], [2.49, 2.59, 20.15], [0.01, 0.02, 21.91], [2.55, 2.55, 21.91], [4.06, 1.52, 21.79], [1.05, 3.6, 22.0], [3.57, 4.07, 21.9], [1.53, 1.03, 21.9], [5.03, 0.09, 23.67], [2.63, 2.5, 23.67], [2.49, 5.04, 24.42], [0.27, 0.34, 44.35], [2.8, 0.33, 43.53], [1.53, 1.6, 42.19], [1.53, 4.14, 42.18], [0.26, 0.33, 40.84], [2.8, 0.33, 39.96], [0.27, 0.33, 37.96], [2.81, 0.33, 37.1], [1.54, 1.6, 35.75], [1.54, 4.14, 35.75], [0.27, 0.33, 34.4], [2.81, 0.33, 33.53], [0.27, 0.33, 31.53], [2.81, 0.33, 30.67], [1.54, 1.6, 29.33], [1.54, 4.14, 29.33], [0.26, 0.32, 27.99], [2.81, 0.33, 27.2], [2.8, 2.87, 44.35], [0.26, 2.87, 43.53], [4.07, 4.14, 42.19], [4.07, 1.6, 42.18], [2.8, 2.87, 40.84], [0.26, 2.86, 39.96], [2.81, 2.87, 37.96], [0.27, 2.87, 37.1], [4.08, 4.14, 35.75], [4.08, 1.6, 35.75], [2.81, 2.87, 34.4], [0.27, 2.87, 33.53], [2.81, 2.87, 31.53], [0.27, 2.87, 30.67], [4.07, 4.14, 29.33], [4.08, 1.6, 29.33], [2.8, 2.86, 27.99], [0.3, 2.9, 27.21]], "largest_force_eV_per_A": 0.051}, "notes_on_the_results": {"warnings": ["RbAlF₄'s bare levels, and so the dipole, are those of its partly filled plane, and may be far from a real surface's. So may the line-up, where the crystals hardly bond.", "In the slab of BiOF, the elements' potentials have shifted from the bulk's by amounts that differ by 0.40 eV, and their mean places its edges.", "The comparison with measurements had no search of the whole zone, and took every spin–orbit shift from r²SCAN, so it doesn't test how the edges of BiOF are found here."]}, "run_times": ["structure search with the learned potential PET-MAD and D3 (72 atoms): 279 s on 16 vCPUs (AMD EPYC).", "r²SCAN+rVV10 potentials and edges of a bulk crystal in our DFT code, 2 runs (6 to 12 atoms): 4 to 7 s each on 16 vCPUs (AMD EPYC).", "HSE06 band edges of a bulk crystal in our DFT code, 2 runs (6 to 12 atoms): 6 to 9 s each on 16 vCPUs (AMD EPYC).", "r²SCAN+rVV10 relaxation of a slab in our DFT code, 3 runs (36 to 72 atoms): 23 to 135 s each on 16 vCPUs (AMD EPYC, Intel Xeon).", "r²SCAN+rVV10 single point of a slab in our DFT code, 3 runs (36 to 72 atoms): 12 to 82 s each on 16 vCPUs (AMD EPYC).", "HSE06 band edges of RbAlF₄, at listed points and over the zone, in our DFT code (12 atoms): 20 s on 16 vCPUs (Intel Xeon).", "HSE06 band edges of BiOF, at listed points and over the zone, in our DFT code (6 atoms): 12 s on 16 vCPUs (AMD EPYC).", "HSE06 band edges of BiOF over the zone, without and with spin–orbit coupling, each started from r²SCAN, in our DFT code (6 atoms): 38 s on 16 vCPUs (Intel Xeon)."]}